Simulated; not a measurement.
{"subject": "Diffusion of Cl along the coincidence interface of Ir(111) with N-terminated wurtzite AlN(000-1)", "series": ["Solutes and the host's own atoms diffusing along the coincidence interface of Ir(111) with N-terminated wurtzite AlN(000-1), in which the moving element changes", "Diffusion of Cl along interfaces of Ir (fcc), in which the liner or cap changes"], "method": "Plane-wave PAW r²SCAN, at a cutoff of 570 eV, with no spin–orbit coupling, zero-point energy, tunnelling or entropy. The periodic cell has 141 sites and one defect, 9.4 Å from its images. Its size is fixed, as are the atoms at its second interface, 13.2 Å away through the Ir and 10.3 Å on the other side. The perfect crystal's cell has 108 sites, and meshes that are about as dense. A learned potential proposed the defect's forms and the hops between them, some of several atoms at once, from 4.5 Å into the Ir, where heights are negative, to 1.0 Å beyond the interface. The guest wasn't tried on the sites of the AlN or inside that, where it may lie lower. An optimiser of ours then relaxed on r²SCAN's forces the forms that might be lowest, and the forms and saddles of the lowest routes, aiming at 0.03 eV/Å, on 6 k-points and with a Gaussian smearing of 0.25 eV. Those runs had no spin. It passed by those of the host's hops that the potential, corrected by the case's DFT results, put about 0.3 eV or more under their route's top. Hops in which atoms pass from site to site in a ring round the cell were left out. Each relaxed hop was traced from end to end, in steps that move no atom by more than about 1 Å, so a short one may have no points but its ends and its top. No frequencies were calculated. Each energy is a single point on 31 k-points, with a search for lower electronic states, extrapolated from a smearing of 0.15 eV. There the program solves a few k-points and interpolates to the rest, and the search's trials take a coarser mesh. The other methods are such single points on r²SCAN's deciding structures, on 31 k-points, scaled to their own volume of Ir: PBEsol (480 eV, lengths × 0.9959) and RPBE (480 eV, lengths × 1.011). Lengths, charges and moments are r²SCAN's. A route is a chain of hops that carries Cl on without end, at least partly along the named direction, and its migration barrier is its highest point over that defect's lowest form. A guest and its vacancy or extra atom travel together, within about half the cell's width, so routes on which they part are left out. Each activation energy counts from the lowest state in its own cell, so where the interface binds the mover it can have a higher one than the crystal and still carry more. An activation energy adds the cost of forming that defect from the lowest state of Cl in the same cell, with the host's atoms taken from or given to the perfect crystal.", "known_errors": "In random cases without a gap, a second search, twice as hard and on another potential, changed the easiest direction's value by 0.03 eV on average (2% of the mean value), and by over 0.1 eV in 4 of 32, and the other direction's by 0.02 eV on average (1% of the mean value), and by over 0.1 eV in 3 of 32. In tests, mostly of metals' grain boundaries, a new search in a cell of about twice the area changed the easiest direction's value by 0.15 eV on average (8% of the mean value), and by over 0.1 eV in 7 of 12, and the other direction's by 0.13 eV on average (6% of the mean value), and by over 0.1 eV in 3 of 11. One ordered boundary or interface at 0 K isn't a real one, which is more disordered and has many routes.", "lab_check": "This sort missed its lab check, of activation energies along wires' interfaces. Differences between liners or caps were off by 0.39 eV, or 128% of their measured size. Real liners and caps are often amorphous, and ours are crystals.", "clean_interface": {"method": "r²SCAN", "surface_cells_of_wire_and_partner": [4, 3], "angle_between_their_shortest_lattice_vectors_deg": 30.0, "wire_strain_percent": 0, "partner_principal_strains_percent": [1.0, 1.0], "wire_thickness_A": 13.2, "partner_thickness_A": 10.2, "wire_atoms_in_a_full_layer": 12, "wire_atoms_added_at_the_interface": -3, "wires_outer_layers": [{"atoms": 9, "spacing_from_the_partners_first_layer_A": 2.0}], "pairs_across_the_interface": {"Ir-Al": {"shortest_A": 3.0, "within_3.14_A": {"pairs_per_nm2": 23.4, "mean_A": 3.01}}, "Ir-N": {"shortest_A": 2.09, "within_2.54_A": {"pairs_per_nm2": 11.7, "mean_A": 2.09}}}, "work_of_parting_one_layer_within_the_wire_J_m2": 5.05, "found_by": "learned potentials' searches over translations and the number of the wire's atoms, with the lowest forms relaxed in r²SCAN. The orientation and termination were chosen, and the interface was kept sharp."}, "in_the_perfect_crystal": [{"defect": "Cl on a site", "searched": {"PET-MAD": {"starts": 5, "forms": 1}, "r²SCAN": {"forms": 1}}, "forms": [{"form": "A", "Cl": {"neighbours_A": {"Ir": [2.34, 2.34, 2.34]}, "next_atom_beyond_those_A": 2.84, "Voronoi_volume_A3": 14.7, "from_the_nearest_Ir_site_A": 0.6, "Bader_charge_e": -0.31}, "over_the_lowest_form_eV": {"r²SCAN": 0.0}}], "lowest_form_over_the_lowest_state_of_Cl_here_eV": {"r²SCAN": 0.2, "PBEsol": 0.0, "RPBE": 0.1}}, {"defect": "Cl in place of Ir, with one Ir vacancy", "searched": {"PET-MAD": {"starts": 26, "forms": 10, "paths": 221}, "r²SCAN": {"forms": 2, "paths": 1, "further_tops_looked_at": 5}}, "forms": [{"form": "A", "Cl": {"neighbours_A": {"Ir": [2.4, 2.4, 2.4, 2.4]}, "next_atom_beyond_those_A": 3.08, "Voronoi_volume_A3": 17.7, "from_the_nearest_Ir_site_A": 1.36, "Bader_charge_e": -0.37}, "emptiest_Ir_site_before_it_was_emptied": {"neighbours_A": {"Ir": [2.72, 2.72, 2.72, 2.72, 2.72, 2.72, 2.72, 2.72, 2.72, 2.72, 2.72, 2.72]}, "next_atom_beyond_those_A": 3.84, "Voronoi_volume_A3": 14.2}, "nearest_atom_to_that_site_now_A": 1.36, "Cl_to_that_A": 1.36, "over_the_lowest_form_eV": {"r²SCAN": 0.0}}, {"form": "B", "Cl": {"neighbours_A": {"Ir": [2.32, 2.35, 2.37]}, "next_atom_beyond_those_A": 2.79, "Voronoi_volume_A3": 14.8, "from_the_nearest_Ir_site_A": 0.63, "Bader_charge_e": -0.32}, "emptiest_Ir_site_before_it_was_emptied": {"neighbours_A": {"Ir": [2.72, 2.72, 2.72, 2.72, 2.72, 2.72, 2.72, 2.72, 2.72, 2.72, 2.72, 2.72]}, "next_atom_beyond_those_A": 3.84, "Voronoi_volume_A3": 14.2}, "nearest_atom_to_that_site_now_A": 2.52, "Cl_to_that_A": 4.37, "over_the_lowest_form_eV": {"r²SCAN": 1.72}}], "lowest_form_over_the_lowest_state_of_Cl_here_eV": {"r²SCAN": 0.0, "PBEsol": 0.2, "RPBE": 0.0}, "main_hops": [{"hop": 1, "between_forms": ["A", "B"], "atoms_that_move_A": [["Ir", 2.63], ["Cl", 1.42]], "Cl_at_the_top": {"neighbours_A": {"Ir": [2.35, 2.39, 2.46, 2.46, 2.53]}, "next_atom_beyond_those_A": 3.03, "Voronoi_volume_A3": 16.0, "Bader_charge_e": -0.35}, "top_over_its_two_ends_eV": {"r²SCAN": [3.19, 1.47]}, "top_over_the_lowest_form_eV": {"r²SCAN": 3.19}}], "lowest_route_in_any_direction": {"hops_in_a_repeat": 6, "repeat_A": 2.72, "highest_hop": 1, "migration_barrier_eV": {"r²SCAN": 3.19, "PBEsol": 3.26, "RPBE": 2.98}}}, {"defect": "Cl as an interstitial, or on a site beside an interstitial Ir atom", "not_calculated": "The learned potential put this defect's forms, and any routes that it found, over 1 eV above another's."}], "at_the_interface": [{"defect": "Cl on a site", "searched": {"PET-MAD": {"starts": 15, "forms": 4}, "r²SCAN": {"forms": 2}}, "forms": [{"form": "A", "Cl": {"height_A": -0.91, "neighbours_A": {"Ir": [2.32, 2.39], "N": [2.34]}, "next_atom_beyond_those_A": 2.87, "Voronoi_volume_A3": 18.4, "from_the_nearest_Ir_site_A": 0.94, "Bader_charge_e": -0.3}, "over_the_lowest_form_eV": {"r²SCAN": 0.0}}], "lowest_form_over_the_lowest_state_of_Cl_here_eV": {"r²SCAN": 0.06, "PBEsol": 0.17, "RPBE": 0.0}}, {"defect": "Cl in place of Ir, with one Ir vacancy", "not_calculated": "The learned potential put this defect's forms, and any routes that it found, over 1 eV above another's."}, {"defect": "Cl as an interstitial, or on a site beside an interstitial Ir atom", "searched": {"PET-MAD": {"starts": 128, "forms": 65, "paths": 487}, "r²SCAN": {"forms": 7, "paths": 4, "further_tops_looked_at": 25}}, "forms": [{"form": "A", "Cl": {"height_A": -1.02, "neighbours_A": {"Ir": [2.32, 2.34, 2.35]}, "next_atom_beyond_those_A": 2.65, "Voronoi_volume_A3": 16.8, "from_the_nearest_Ir_site_A": 1.87, "Bader_charge_e": -0.4}, "host_atoms_well_off_their_sites": 1, "over_the_lowest_form_eV": {"r²SCAN": 0.0}}, {"form": "B", "Cl": {"height_A": -1.01, "neighbours_A": {"Ir": [2.34, 2.36, 2.36], "N": [2.64, 2.64], "Al": [2.65]}, "next_atom_beyond_those_A": 3.0, "Voronoi_volume_A3": 16.8, "from_the_nearest_Ir_site_A": 1.07, "Bader_charge_e": -0.41}, "Ir_atom_farthest_off_a_site": {"height_A": -0.97, "neighbours_A": {"N": [2.16], "Cl": [2.36], "Ir": [2.53, 2.64, 2.65, 2.68, 2.81]}, "next_atom_beyond_those_A": 2.85, "Voronoi_volume_A3": 14.6, "from_the_nearest_Ir_site_A": 1.31}, "Cl_to_that_A": 2.36, "host_atoms_well_off_their_sites": 9, "over_the_lowest_form_eV": {"r²SCAN": 0.7}}, {"form": "C", "Cl": {"height_A": -1.07, "neighbours_A": {"Ir": [2.34, 2.37, 2.51, 2.55, 2.89], "N": [2.76, 2.78, 2.9]}, "next_atom_beyond_those_A": 3.09, "Voronoi_volume_A3": 16.1, "from_the_nearest_Ir_site_A": 1.25, "Bader_charge_e": -0.38}, "Ir_atom_farthest_off_a_site": {"height_A": -0.95, "neighbours_A": {"N": [2.07]}, "next_atom_beyond_those_A": 2.52, "Voronoi_volume_A3": 15.5, "from_the_nearest_Ir_site_A": 1.31}, "Cl_to_that_A": 2.55, "host_atoms_well_off_their_sites": 5, "over_the_lowest_form_eV": {"r²SCAN": 1.16}}, {"form": "D", "Cl": {"height_A": -1.06, "neighbours_A": {"Ir": [2.33, 2.34, 2.45, 2.66, 2.9], "N": [2.72, 2.75]}, "next_atom_beyond_those_A": 3.0, "Voronoi_volume_A3": 15.8, "from_the_nearest_Ir_site_A": 1.37, "Bader_charge_e": -0.38}, "host_atoms_well_off_their_sites": 4, "over_the_lowest_form_eV": {"r²SCAN": 1.36}}], "lowest_form_over_the_lowest_state_of_Cl_here_eV": {"r²SCAN": 0.0, "PBEsol": 0.0, "RPBE": 0.14}, "main_hops": [{"hop": 1, "between_forms": ["B", "B"], "atoms_that_move_A": [["Cl", 1.9], ["Ir", 1.52], ["Ir", 1.5]], "Cl_at_the_top": {"height_A": -1.01, "neighbours_A": {"Ir": [2.34, 2.53, 2.56, 2.87, 2.9, 2.92, 3.09], "Al": [2.48], "N": [2.66, 2.79, 2.95]}, "next_atom_beyond_those_A": 3.47, "Voronoi_volume_A3": 15.9, "Bader_charge_e": -0.45}, "top_over_its_two_ends_eV": {"r²SCAN": [0.67, 0.67]}, "top_over_the_lowest_form_eV": {"r²SCAN": 1.37}}, {"hop": 2, "between_forms": ["B", "C"], "atoms_that_move_A": [["Ir", 0.94], ["Ir", 0.88]], "Ir_at_the_top": {"height_A": -0.93, "neighbours_A": {"N": [2.07]}, "next_atom_beyond_those_A": 2.53, "Voronoi_volume_A3": 15.8, "Bader_charge_e": 0.19}, "top_over_its_two_ends_eV": {"r²SCAN": [0.71, 0.25]}, "top_over_the_lowest_form_eV": {"r²SCAN": 1.41}}, {"hop": 3, "between_forms": ["D", "A"], "atoms_that_move_A": [["Ir", 1.44], ["Ir", 1.19], ["Ir", 0.89]], "Ir_at_the_top": {"height_A": -0.98, "neighbours_A": {"N": [2.11], "Cl": [2.31], "Ir": [2.53, 2.59, 2.75]}, "next_atom_beyond_those_A": 2.83, "Voronoi_volume_A3": 15.7, "Bader_charge_e": 0.2}, "top_over_its_two_ends_eV": {"r²SCAN": [0.07, 1.42]}, "top_over_the_lowest_form_eV": {"r²SCAN": 1.42}}, {"hop": 4, "between_forms": ["C", "D"], "atoms_that_move_A": [["Ir", 1.21]], "Ir_at_the_top": {"height_A": -0.95, "neighbours_A": {"N": [2.04]}, "next_atom_beyond_those_A": 2.52, "Voronoi_volume_A3": 16.9, "Bader_charge_e": 0.16}, "top_over_its_two_ends_eV": {"r²SCAN": [0.33, 0.13]}, "top_over_the_lowest_form_eV": {"r²SCAN": 1.49}}], "lowest_route_along_[-101]": {"hops_in_a_repeat": 10, "repeat_A": {"[-101]": 2.72, "[1-21]": 4.71}, "highest_hop": 4, "migration_barrier_eV": {"r²SCAN": 1.49, "PBEsol": 1.5, "RPBE": 1.37}}, "lowest_route_along_[1-21]": {"hops_in_a_repeat": 10, "repeat_A": {"[-101]": 2.72, "[1-21]": 4.71}, "highest_hop": 4, "migration_barrier_eV": {"r²SCAN": 1.49, "PBEsol": 1.5, "RPBE": 1.37}}}], "result": {"in the perfect crystal": {"carried_in_r²SCAN_by": "Cl in place of Ir, with one Ir vacancy", "activation_energy_eV": {"r²SCAN": 3.19, "PBEsol": 3.47, "RPBE": 2.98}}, "along [-101]": {"carried_in_r²SCAN_by": "Cl as an interstitial, or on a site beside an interstitial Ir atom", "activation_energy_eV": {"r²SCAN": 1.49, "PBEsol": 1.5, "RPBE": 1.51}}, "along [1-21]": {"carried_in_r²SCAN_by": "Cl as an interstitial, or on a site beside an interstitial Ir atom", "activation_energy_eV": {"r²SCAN": 1.49, "PBEsol": 1.5, "RPBE": 1.51}}, "segregation_energy_eV_negative_if_bound": {"r²SCAN": -2.68, "PBEsol": -2.9, "RPBE": -2.61}, "easiest_top_over_the_lowest_state_in_the_perfect_crystal_eV": {"r²SCAN": -1.19, "PBEsol": -1.4, "RPBE": -1.1}, "easiest_direction_less_the_perfect_crystal_eV": {"r²SCAN": -1.7, "PBEsol": -1.97, "RPBE": -1.47}, "agreement": "The methods agree on the sign. In r²SCAN, PBEsol and RPBE the activation energy is lower along the interface. They span 0.50 eV, or 25% of the largest.", "with_the_segregation_energy_counted": {"about": "That difference plus the segregation energy is the change in the activation energy of the flux of Cl, while it's dilute and in equilibrium with the perfect crystal. A strongly bound one soon fills its sites, and then gains less.", "easiest_direction_less_the_perfect_crystal_eV": {"r²SCAN": -4.38, "PBEsol": -4.87, "RPBE": -4.08}, "agreement": "The methods agree on the sign. In r²SCAN, PBEsol and RPBE that flux has a lower activation energy along the interface. They span 0.79 eV, or 16% of the largest."}, "log10_rates": {"about": "The common logarithm of (kT/h) exp(−E/kT), per second, with that activation energy as E. The prefactor is assumed, and entropies and correlation are left out, so it may be off by a few powers of ten.", "at_100_C": {"easiest direction": {"r²SCAN": -7.2, "PBEsol": -7.4, "RPBE": -7.5, "spread": 0.3}, "perfect crystal": {"r²SCAN": -30.2, "PBEsol": -34.0, "RPBE": -27.4, "spread": 6.6}}, "at_400_C": {"easiest direction": {"r²SCAN": 2.0, "PBEsol": 1.9, "RPBE": 1.8, "spread": 0.2}, "perfect crystal": {"r²SCAN": -10.7, "PBEsol": -12.8, "RPBE": -9.2, "spread": 3.6}}}}, "structures": {"of": "Cl as an interstitial, or on a site beside an interstitial Ir atom, at the interface, relaxed in r²SCAN", "cell_A": [[8.1561, 4.7089, 0.0], [-8.1561, 4.7089, 0.0], [0.0, 0.0, 23.4527]], "interface_at_z_A": 11.73, "symbols": "N N N Al Al Al N N N Al Al Al N N N Al Al Al Ir Ir Ir Ir Ir Ir Ir Ir Ir Ir Ir Ir N N N Al Al Al N N N Al Al Al N N N Al Al Al N N N Al Al Al N N N Al Al Al N N N Al Al Al N N N Al Al Al N N N Al Al Al N N N Al Al Al Ir Ir Ir Ir Ir Ir Ir Ir Ir Ir Ir Ir Ir Ir Ir Ir Ir Ir Ir Ir Ir Ir Ir Ir Ir Ir Ir Ir Ir Ir Ir Ir Ir Ir Ir Ir Ir Ir Ir Ir Ir Ir Ir Ir Ir Ir Ir Ir Ir Ir Ir Ir Ir Ir Ir Ir Ir Cl", "lowest_form_A": [[-0.91, 4.7, 20.17], [4.53, 1.56, 20.08], [1.81, 3.13, 20.09], [0.01, 3.1, 20.73], [2.68, 4.7, 20.73], [2.74, 1.59, 20.73], [-3.63, 9.41, 20.17], [1.81, 6.27, 20.08], [-0.91, 7.84, 20.09], [-2.7, 7.81, 20.73], [-0.04, 9.41, 20.73], [0.02, 6.3, 20.73], [1.81, 9.41, 20.17], [7.25, 6.27, 20.08], [4.53, 7.84, 20.09], [2.73, 7.81, 20.73], [5.4, 9.41, 20.73], [5.45, 6.3, 20.73], [0.44, 2.36, 23.18], [-0.91, 4.7, 23.17], [1.83, 4.71, 23.18], [3.16, 2.33, 23.18], [-2.28, 7.07, 23.18], [-3.63, 9.41, 23.17], [-0.89, 9.42, 23.18], [0.45, 7.04, 23.18], [3.16, 7.07, 23.18], [1.81, 9.41, 23.17], [4.55, 9.42, 23.18], [5.88, 7.04, 23.18], [0.05, 3.15, 12.72], [0.12, 0.07, 12.82], [2.84, 1.51, 12.75], [-0.83, 4.71, 13.3], [4.64, 1.6, 13.26], [1.9, 3.16, 13.17], [-0.85, 4.71, 15.19], [4.61, 1.59, 15.17], [1.88, 3.15, 15.11], [0.07, 3.15, 15.75], [2.8, 4.7, 15.73], [2.79, 1.59, 15.73], [0.04, 3.15, 17.64], [2.77, 4.7, 17.63], [2.75, 1.58, 17.63], [-0.88, 4.71, 18.24], [4.57, 1.57, 18.2], [1.85, 3.14, 18.21], [-2.54, 7.85, 12.73], [-2.63, 4.74, 12.73], [0.12, 6.25, 12.81], [-3.49, 9.41, 13.26], [1.91, 6.3, 13.35], [-0.75, 7.87, 13.31], [-3.54, 9.41, 15.16], [1.88, 6.29, 15.23], [-0.81, 7.86, 15.2], [-2.64, 7.86, 15.75], [0.08, 9.43, 15.77], [0.06, 6.27, 15.77], [-2.68, 7.86, 17.65], [0.04, 9.42, 17.66], [0.03, 6.27, 17.66], [-3.59, 9.42, 18.23], [1.85, 6.28, 18.2], [-0.87, 7.85, 18.21], [2.75, 7.87, 12.76], [2.86, 4.81, 12.79], [5.55, 6.27, 12.74], [1.91, 9.44, 13.33], [7.34, 6.31, 13.32], [4.59, 7.86, 13.19], [1.88, 9.43, 15.21], [7.31, 6.29, 15.21], [4.59, 7.85, 15.13], [2.79, 7.86, 15.76], [5.5, 9.42, 15.74], [5.49, 6.28, 15.74], [2.76, 7.86, 17.65], [5.48, 9.41, 17.64], [5.46, 6.28, 17.64], [1.85, 9.43, 18.24], [7.28, 6.28, 18.2], [4.56, 7.85, 18.21], [1.8, 1.55, 1.93], [0.42, 3.91, 1.92], [-2.29, 3.93, 1.92], [4.51, 1.56, 1.94], [3.14, 0.76, 4.15], [1.78, 3.13, 4.12], [-0.95, 3.13, 4.14], [0.42, 0.78, 4.16], [1.76, 4.7, 6.36], [3.12, 2.33, 6.35], [0.4, 2.35, 6.36], [-0.95, 4.7, 6.34], [3.11, 3.86, 8.49], [4.48, 1.5, 8.54], [1.7, 1.5, 8.55], [0.39, 3.94, 8.56], [-0.67, 3.13, 10.73], [0.24, 0.49, 10.77], [3.05, 0.84, 10.7], [-0.92, 6.26, 1.93], [-2.3, 8.62, 1.92], [-5.01, 8.64, 1.93], [1.79, 6.27, 1.94], [0.42, 5.47, 4.15], [-0.94, 7.84, 4.11], [-3.67, 7.85, 4.15], [-2.29, 5.49, 4.14], [-0.97, 9.4, 6.36], [0.4, 7.05, 6.36], [-2.32, 7.04, 6.35], [-3.69, 9.41, 6.35], [0.4, 8.58, 8.59], [1.74, 6.28, 8.62], [-1.01, 6.29, 8.6], [-2.36, 8.65, 8.53], [-1.66, 7.78, 10.78], [-2.4, 5.26, 10.73], [0.26, 5.78, 10.77], [4.52, 6.26, 1.92], [3.14, 8.61, 1.92], [0.43, 8.64, 1.93], [7.23, 6.27, 1.94], [5.86, 5.47, 4.13], [4.5, 7.84, 4.13], [1.76, 7.84, 4.15], [3.14, 5.5, 4.13], [4.49, 9.4, 6.34], [5.85, 7.05, 6.35], [3.12, 7.04, 6.34], [1.76, 9.39, 6.36], [5.83, 8.56, 8.59], [7.2, 6.27, 8.61], [4.45, 6.28, 8.58], [3.15, 8.62, 8.56], [2.1, 7.86, 10.75], [3.1, 5.52, 10.76], [5.75, 5.7, 10.74], [2.93, 3.19, 10.7]], "top_of_the_easiest_route_A": [[-0.91, 4.7, 20.17], [4.53, 1.56, 20.08], [1.81, 3.13, 20.09], [0.01, 3.1, 20.73], [2.68, 4.7, 20.73], [2.74, 1.59, 20.73], [-3.63, 9.41, 20.17], [1.81, 6.27, 20.08], [-0.91, 7.84, 20.09], [-2.7, 7.81, 20.73], [-0.04, 9.41, 20.73], [0.02, 6.3, 20.73], [1.81, 9.41, 20.17], [7.25, 6.27, 20.08], [4.53, 7.84, 20.09], [2.73, 7.81, 20.73], [5.4, 9.41, 20.73], [5.45, 6.3, 20.73], [0.44, 2.36, 23.18], [-0.91, 4.7, 23.17], [1.83, 4.71, 23.18], [3.16, 2.33, 23.18], [-2.28, 7.07, 23.18], [-3.63, 9.41, 23.17], [-0.89, 9.42, 23.18], [0.45, 7.04, 23.18], [3.16, 7.07, 23.18], [1.81, 9.41, 23.17], [4.55, 9.42, 23.18], [5.88, 7.04, 23.18], [0.0, 3.17, 12.79], [0.09, 0.09, 12.79], [2.81, 1.48, 12.75], [-0.8, 4.8, 13.26], [4.6, 1.6, 13.3], [1.84, 3.08, 13.25], [-0.85, 4.75, 15.17], [4.58, 1.59, 15.2], [1.84, 3.12, 15.16], [0.03, 3.17, 15.75], [2.75, 4.7, 15.75], [2.76, 1.56, 15.75], [0.02, 3.16, 17.64], [2.74, 4.7, 17.64], [2.74, 1.56, 17.64], [-0.88, 4.72, 18.24], [4.55, 1.58, 18.2], [1.83, 3.14, 18.21], [-2.63, 7.88, 12.78], [-2.62, 4.77, 12.77], [0.1, 6.42, 12.8], [-3.63, 9.42, 13.24], [1.88, 6.3, 13.34], [-0.84, 7.94, 13.32], [-3.61, 9.43, 15.15], [1.86, 6.29, 15.23], [-0.86, 7.89, 15.22], [-2.69, 7.88, 15.75], [0.06, 9.44, 15.78], [0.04, 6.31, 15.77], [-2.7, 7.87, 17.65], [0.04, 9.43, 17.66], [0.02, 6.28, 17.66], [-3.61, 9.42, 18.24], [1.83, 6.28, 18.2], [-0.89, 7.86, 18.21], [2.84, 7.81, 12.77], [2.66, 4.71, 12.76], [5.48, 6.27, 12.81], [1.9, 9.38, 13.29], [7.29, 6.31, 13.33], [4.63, 7.88, 13.28], [1.86, 9.4, 15.19], [7.28, 6.29, 15.22], [4.59, 7.88, 15.18], [2.78, 7.86, 15.77], [5.5, 9.44, 15.75], [5.46, 6.28, 15.75], [2.74, 7.86, 17.66], [5.47, 9.43, 17.65], [5.45, 6.27, 17.64], [1.84, 9.42, 18.25], [7.27, 6.29, 18.2], [4.56, 7.85, 18.21], [1.81, 1.55, 1.92], [0.43, 3.91, 1.92], [-2.28, 3.93, 1.92], [4.52, 1.56, 1.94], [3.15, 0.76, 4.14], [1.79, 3.12, 4.12], [-0.94, 3.13, 4.14], [0.43, 0.78, 4.14], [1.8, 4.7, 6.34], [3.14, 2.32, 6.34], [0.43, 2.35, 6.35], [-0.92, 4.68, 6.36], [3.13, 3.88, 8.47], [4.52, 1.47, 8.54], [1.72, 1.49, 8.56], [0.47, 3.94, 8.56], [-0.44, 3.14, 10.76], [0.19, 0.44, 10.75], [3.01, 0.71, 10.71], [-0.91, 6.26, 1.92], [-2.29, 8.62, 1.92], [-5.0, 8.64, 1.93], [1.8, 6.27, 1.93], [0.43, 5.47, 4.13], [-0.93, 7.83, 4.12], [-3.65, 7.83, 4.15], [-2.28, 5.49, 4.15], [-0.94, 9.4, 6.34], [0.42, 7.02, 6.34], [-2.3, 7.05, 6.37], [-3.66, 9.42, 6.34], [0.4, 8.59, 8.54], [1.78, 6.3, 8.58], [-0.98, 6.25, 8.64], [-2.31, 8.67, 8.5], [-2.05, 7.68, 10.8], [-2.42, 5.15, 10.76], [0.39, 6.97, 10.75], [4.53, 6.26, 1.92], [3.15, 8.61, 1.92], [0.44, 8.64, 1.92], [7.24, 6.27, 1.93], [5.88, 5.47, 4.13], [4.51, 7.84, 4.12], [1.77, 7.84, 4.14], [3.15, 5.49, 4.11], [4.51, 9.39, 6.35], [5.86, 7.04, 6.34], [3.14, 7.04, 6.3], [1.77, 9.39, 6.34], [5.9, 8.57, 8.56], [7.21, 6.25, 8.62], [4.46, 6.28, 8.56], [3.14, 8.64, 8.51], [3.04, 7.41, 10.72], [1.86, 4.85, 10.76], [5.66, 6.32, 10.78], [3.47, 3.15, 10.66]]}, "run_times": ["search for forms and paths on the learned potential PET-MAD, 23 runs (107 to 142 atoms): 2 to 1,085 s each on 8 vCPUs (AMD EPYC, Intel Xeon).", "search for forms and paths on the learned potential PET-MAD, 2 runs (140 to 142 atoms): 7,695 to 7,985 s each on 16 vCPUs (AMD EPYC).", "force constants on the learned potential PET-MAD, from which DFT's optimiser starts, 6 runs (141 to 142 atoms): 52 to 145 s each on 8 vCPUs (AMD EPYC, Intel Xeon).", "r²SCAN relaxations of forms, paths and saddles in the DFT code, 15 runs (141 to 142 atoms): 12 to 132 s each on one H100.", "r²SCAN single point, with a search for lower electronic states, in the DFT code, 13 runs (107 to 142 atoms): 40 to 59 s each on one H100.", "PBEsol stresses of the perfect crystal, for its lattice, in the DFT code (1 atoms): 5 s on 16 vCPUs (AMD EPYC).", "PBEsol single point, with a search for lower electronic states, in the DFT code, 5 runs (107 to 142 atoms): 21 to 46 s each on one H100.", "RPBE stresses of the perfect crystal, for its lattice, in the DFT code (1 atoms): 5 s on 16 vCPUs (AMD EPYC).", "RPBE single point, with a search for lower electronic states, in the DFT code, 5 runs (107 to 142 atoms): 24 to 27 s each on one H100.", "r²SCAN single point, with a search for lower electronic states, in the DFT code, 2 runs (108 to 141 atoms): 47 to 49 s each on one H200.", "PBEsol single point, with a search for lower electronic states, in the DFT code, 2 runs (108 to 141 atoms): 20 to 21 s each on one H200.", "RPBE single point, with a search for lower electronic states, in the DFT code, 2 runs (108 to 141 atoms): 23 to 27 s each on one H200.", "r²SCAN relaxations of forms, paths and saddles in the DFT code, 6 runs (107 to 108 atoms): 305 to 2,623 s each on 8 vCPUs (AMD EPYC, Intel Xeon).", "PBEsol single point, with a search for lower electronic states, in the DFT code (107 atoms): 98 s on 16 vCPUs (AMD EPYC).", "RPBE single point, with a search for lower electronic states, in the DFT code (107 atoms): 195 s on 16 vCPUs (Intel Xeon 6975P-C)."]}